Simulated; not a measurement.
{"property": "segregation of a dopant, solute or vacancy to a planar fault", "host": "SiC", "host_structure": "zinc-blende", "fault": "coherent twin boundary on (1 1 1)", "guest": "Sn on a site of Si, neutral", "series": ["Guests on sites of Si at the coherent twin boundary on (1 1 1) in zinc-blende SiC"], "definition": "A segregation energy is that of the cell with the guest at a site, less that with it at the reference, 8.5 Å from the fault's middle. A negative one means that the fault binds the guest. The twin is a rotated one, which keeps the crystal's polarity. The record is for this charge alone, which needn't be the stable one.", "method": "r²SCAN, with plane waves and PAW, in a fixed periodic cell of 336 sites, in which the faults lie 18 Å apart and the guest 10.7 Å from its images. The learned potential PET-MAD, which knows no charge, relaxed 24 starts, with the guest or its neighbours pushed off each site. r²SCAN relaxed every atom, from each ideal site, shaken and without symmetry. The plane waves faded out smoothly about a cutoff of 390 eV, with Gaussian smearing of 0.01 eV, and energies are taken to zero width. The k-mesh was 2×2×1, shifted off Γ. The DFT code's search for lower electronic states ran on each final structure, and included magnetic ones. HSE06 and PBEsol repeated the main sites as single points on r²SCAN's structures, at 390 and 390 eV. The structures were scaled by 1.000 for PBEsol, which brings the pure host to that functional's own volume. There is no spin–orbit coupling, and no vibration or temperature. Neighbours are listed out to 2.30 Å, or to 1.22 times the nearest one's distance if that is more.", "known_errors": "No segregation energy has been checked against a measurement. Wider or longer cells moved ten guests' energies by 0.003 eV (3%) on average, and at most by 0.019. A search with about three times the starts, and harder shakes, changed one of 32 cases drawn at random by over 0.01 eV: an interstitial H, by 0.08. None of those guests had a lone pair.", "segregation_energy_on_the_site_nearest_the_fault's_middle_eV": {"r2SCAN": -0.043, "HSE06": -0.041, "PBEsol": -0.04}, "agreement": "The methods agree on the sign. They span 0.003, or 7% of their mean size.", "sites": [{"height_ang": -0.95, "segregation_energy_eV": {"r2SCAN": -0.043, "HSE06": -0.041, "PBEsol": -0.04}, "r2SCAN": {"without_the_guest": {"stacking": "hexagonal", "neighbours_ang": "3 C at 1.888, 1 C at 1.893", "bader_charge_e": 2.88}, "neighbours_ang": "4 C at 2.091", "move_off_the_site_ang": 0.0, "bader_charge_e": 1.6, "gap_on_a_mesh_that_misses_the_band_edges_eV": 2.29}}, {"height_ang": 1.57, "segregation_energy_eV": {"r2SCAN": -0.003, "HSE06": 0.002, "PBEsol": 0.009}, "r2SCAN": {"without_the_guest": {"stacking": "cubic", "neighbours_ang": "4 C at 1.885", "bader_charge_e": 2.9}, "neighbours_ang": "4 C at 2.089", "move_off_the_site_ang": 0.01, "bader_charge_e": 1.64, "gap_on_a_mesh_that_misses_the_band_edges_eV": 2.28}}, {"height_ang": -3.47, "segregation_energy_eV": {"r2SCAN": 0.004}, "r2SCAN": {"without_the_guest": {"stacking": "cubic", "neighbours_ang": "4 C at 1.886", "bader_charge_e": 2.89}, "neighbours_ang": "4 C at 2.089", "move_off_the_site_ang": 0.0, "bader_charge_e": 1.61, "gap_on_a_mesh_that_misses_the_band_edges_eV": 2.3}}, {"height_ang": 4.09, "segregation_energy_eV": {"r2SCAN": 0.001}, "r2SCAN": {"without_the_guest": {"stacking": "cubic", "neighbours_ang": "4 C at 1.886", "bader_charge_e": 2.89}, "neighbours_ang": "4 C at 2.089", "move_off_the_site_ang": 0.0, "bader_charge_e": 1.61, "gap_on_a_mesh_that_misses_the_band_edges_eV": 2.28}}, {"height_ang": 6.6, "segregation_energy_eV": {"r2SCAN": 0.001}, "r2SCAN": {"without_the_guest": {"stacking": "cubic", "neighbours_ang": "4 C at 1.886", "bader_charge_e": 2.89}, "neighbours_ang": "4 C at 2.089", "move_off_the_site_ang": 0.0, "bader_charge_e": 1.61, "gap_on_a_mesh_that_misses_the_band_edges_eV": 2.29}}, {"height_ang": -8.5, "role": "the reference", "stands_at_eV": 0.0, "r2SCAN": {"without_the_guest": {"stacking": "cubic", "neighbours_ang": "4 C at 1.886", "bader_charge_e": 2.89}, "neighbours_ang": "4 C at 2.089", "move_off_the_site_ang": 0.0, "bader_charge_e": 1.61, "gap_on_a_mesh_that_misses_the_band_edges_eV": 2.29}}], "change_in_the_fault's_energy_for_each_percent_of_those_sites_mJ_per_m2": {"about": "It's an estimate for dilute guests spread at random, with no segregation. One part sums the energies on the 4 atomic planes of Si nearest the fault, and is uncertain by about 0.4, from the reference alone. The other is from the fault's own stress, as each per cent changes the lattice by +0.156%, taken as alike along all axes.", "r2SCAN": 0.1, "its_parts": {"from_the_sites": -0.8, "from_the_lattice": 0.9}}, "relaxation_volume_at_the_reference_from_the_cell's_pressure_r2SCAN_ang3": 9.7, "clean_fault_r2SCAN": {"energy_mJ_per_m2": -2.4, "expansion_along_the_normal_ang": 0.007, "volume_for_each_site_ang3": 10.34}, "perfect_crystal_r2SCAN": {"space_group": "F-43m (216)", "unstrained_cell_to_which_the_indices_refer": {"a_ang": 4.356, "b_ang": 4.356, "c_ang": 4.356, "alpha": 90.0, "beta": 90.0, "gamma": 90.0}, "bulk_modulus_at_fixed_shape_and_sites_GPa": 227, "unstrained_gap_eV": 1.72}, "structures_r2SCAN": {"about": "The atoms are those nearest the guest, in Å from it, with z along the fault's normal.", "cell_ang": [[9.241, -5.336, 0.0], [0.0, 10.671, 0.0], [0.0, 0.0, 35.227]], "at_a_height_of_-0.95_ang": ["Sn 0.000 0.000 0.000", "C 1.703 0.983 -0.707", "C 0.000 -1.967 -0.707", "C -1.703 0.983 -0.707", "C 0.001 0.000 2.094", "Si 1.576 2.698 -0.010", "Si -1.549 -2.714 -0.010", "Si -3.124 0.015 -0.010", "Si -1.575 2.698 -0.010", "Si 3.125 0.015 -0.010", "Si 1.549 -2.714 -0.010", "Si 1.558 0.899 2.568", "Si 0.001 -1.798 2.568", "Si -1.557 0.899 2.568", "Si 1.570 0.907 -2.560", "Si 0.000 -1.814 -2.560", "Si -1.571 0.907 -2.560"], "at_the_reference": ["Sn 0.000 0.000 0.000", "C 1.704 0.984 -0.700", "C 0.000 -1.967 -0.700", "C -1.703 0.984 -0.700", "C 0.000 0.000 2.092", "Si 1.572 2.701 -0.009", "Si 3.125 0.011 -0.009", "Si -1.553 -2.712 -0.009", "Si 1.553 -2.712 -0.009", "Si -3.125 0.011 -0.009", "Si -1.572 2.701 -0.009", "Si -1.557 -0.899 2.564", "Si 1.556 -0.899 2.564", "Si 0.000 1.797 2.564", "Si -1.571 0.907 -2.555", "Si 1.571 0.907 -2.555", "Si 0.000 -1.814 -2.555"]}, "run_times": ["r²SCAN relaxation of the perfect crystal, in the DFT code (2 atoms): 8 s on 8 vCPUs (AMD EPYC).", "r²SCAN relaxation of a fault, with single points of it and of the perfect crystal, in the DFT code (28 atoms): 40 s on 16 vCPUs (AMD EPYC).", "a search of a guest's sites and forms on the learned potential PET-MAD (336 atoms): 205 s on 16 vCPUs (AMD EPYC).", "r²SCAN runs of the wide cell without a guest, in the DFT code, 2 runs (336 atoms): 34 to 84 s each on 16 vCPUs (AMD EPYC, AMD EPYC 9755).", "r²SCAN relaxation and single point of a guest at one site, in the DFT code, 6 runs (336 atoms): 251 to 907 s each on 16 vCPUs (Intel Xeon).", "HSE06 single points on r²SCAN's structures, in the DFT code (336 atoms): 2,464 s on 32 vCPUs (AMD EPYC 9755).", "PBEsol search for the perfect crystal's volume, in the DFT code (2 atoms): 3 s on 8 vCPUs (AMD EPYC).", "PBEsol single points on r²SCAN's structures, in the DFT code, 3 runs (336 atoms): 111 to 268 s each on 16 vCPUs (AMD EPYC, Intel Xeon)."]}